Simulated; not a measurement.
{"title": "Ordered monolayers of R–NH₂ (R = dodecyl) on bare tetragonal W₂N(001), of the β-Mo₂N type", "method": "Plane-wave PAW DFT in VASP 6.6.1, at 0 K with no vibrations. rev-vdW-DF2 relaxed the structures, and r²SCAN+rVV10, optB88-vdW and BEEF-vdW are single points on those. The three vdW-DFs use VASP's recommended PAW datasets at 500 eV, and r²SCAN+rVV10 harder ones at 600 eV. The single points have real-space projectors, a dipole correction and on a metal a finer mesh of k-points than the relaxations. Smearing is Gaussian, of 0.15 eV on a metal and otherwise 0.03, and energies are extrapolated to none. At each density, rigid molecules with extended chains were packed from random starts, the learned potential PET-MAD-S with D3 relaxed and varied the best of those, and DFT relaxed the lowest few. The free molecule is the lowest of up to four conformers, with its chain extended.", "known_errors": "This kind of calculation missed our marks against measured monolayers, each of which was compared at its measured density, or else at the one with the lowest energy per molecule. For 33 layers the change of work function was off by 0.5 to 0.6 eV (69 to 87%, by the functional), mostly too negative, which is about as poor as guessing one value. Only 8 of those were measured from a clean face, and there rev-vdW-DF2 was off by 0.4 eV (56%). The tilts of 22 were off by 23° (109%), mostly too large. The thicknesses of 13 were off by 18%, and the densities of 18 by 19%, both mostly too small. The energies are unchecked. A second, harder search of 55 random layers found a packing over 0.1 eV lower for 3 of them, by up to 0.3 eV (16%). It moved their changes of work function, which depend strongly on the packing, by about 0.14 eV (12%) on average, and by up to 1.6 eV. Finer k-points moved 16 layers' energies by at most 0.02 eV (0.3% on average). The layer is a perfect crystal with at most three molecules in its cell, on a flat face. So small a cell can space the heads unevenly, which overstates a layer's crowding. A real layer has disordered chains, domains and pinholes, and may rebuild the face, as thiolates do on Cu, Ag and Au by binding adatoms. The search started from the stated form of the head, with acidic protons free to move, so another form may be lower. No barrier to forming the layer, or to its falling apart, was calculated. The energies leave out the entropy that a gas loses on binding, and any solvent, so they don't by themselves say which density forms. ", "face": {"name": "bare tetragonal W₂N(001), of the β-Mo₂N type", "made": "The slab was cut from the bulk crystal, with 4 atomic layers. The lowest 2 are held at the bulk's places. The best arrangements from annealing with the learned potential PET-MAD-S were at most 0.01 eV lower in DFT. It keeps the lattice constants of r²SCAN+rVV10, and was relaxed again in each layer's own cell.", "caveat": "This ordered crystal is a model of the cubic phase, whose N atoms are disordered.", "known_error": "The values are for the face as it was prepared, unless a doubt says otherwise. "}, "molecule": {"formula": "C₁₂H₂₇N", "smiles": "NCCCCCCCCCCCC", "R": "dodecyl"}, "equation": "R–NH₂ → RNH₂*", "notation": "* marks what is on the face, and a negative energy is downhill from the clean face and the gas. A tilt is from the face's normal, and the thickness runs from the clean face's highest atom to each molecule's highest, both other than H, and is averaged over the cell's molecules. The change of work function is that of the vacuum level over the face, against that under the slab.", "layers": [{"molecules_per_nm²": 5.46, "area_per_molecule_Å²": 18.3, "molecules_in_the_cell": 1, "k_points": "10×10", "energy_of_the_equation_per_molecule_eV": {"rev-vdW-DF2": -2.18, "r²SCAN+rVV10": -2.31, "optB88-vdW": -2.6}, "energy_per_area_in_rev-vdW-DF2_eV_per_nm²": -11.9, "change_of_work_function_eV": {"rev-vdW-DF2": -2.59, "r²SCAN+rVV10": -2.54, "optB88-vdW": -2.57}, "work_function_of_the_clean_slab_eV": {"rev-vdW-DF2": 4.23, "r²SCAN+rVV10": 3.92, "optB88-vdW": 4.24, "BEEF-vdW": 4.18}, "tilt_of_each_tail_degrees": [23], "thickness_Å": 16.1, "gauche_bonds_within_the_cell's_tails": 0, "each_molecule's_bonds_to_the_face_Å": ["N–W 2.26"], "packings_relaxed_with_the_potential": 72, "DFT's_other_packings_above_it_eV_per_molecule": [0.0, 0.05]}, {"molecules_per_nm²": 3.64, "area_per_molecule_Å²": 27.5, "molecules_in_the_cell": 2, "k_points": "5×7", "energy_of_the_equation_per_molecule_eV": {"rev-vdW-DF2": -2.33, "r²SCAN+rVV10": -2.44, "optB88-vdW": -2.72}, "energy_per_area_in_rev-vdW-DF2_eV_per_nm²": -8.5, "change_of_work_function_eV": {"rev-vdW-DF2": -2.23, "r²SCAN+rVV10": -2.21, "optB88-vdW": -2.23}, "work_function_of_the_clean_slab_eV": {"rev-vdW-DF2": 4.23, "r²SCAN+rVV10": 3.92, "optB88-vdW": 4.24, "BEEF-vdW": 4.18}, "tilt_of_each_tail_degrees": [51, 49], "thickness_Å": 11.7, "gauche_bonds_within_the_cell's_tails": 0, "each_molecule's_bonds_to_the_face_Å": ["N–W 2.25", "N–W 2.28"], "packings_relaxed_with_the_potential": 80, "DFT's_other_packings_above_it_eV_per_molecule": [0.02, 0.07]}], "between_the_densities": {"molecules_per_nm²_with_the_lowest_energy_per_molecule": {"rev-vdW-DF2": 3.64, "r²SCAN+rVV10": 3.64, "optB88-vdW": 3.64, "BEEF-vdW": 3.64}, "one_density_is_within_0.05_eV_of_the_lowest_in_every_method": true, "energy_of_each_added_molecule_eV": {"from 3.64 to 5.46 per nm²": {"rev-vdW-DF2": -1.9, "r²SCAN+rVV10": -2.0, "optB88-vdW": -2.4, "BEEF-vdW": -1.0}}, "note": "An added molecule's energy is a small difference between two layers, which magnifies their errors several times."}, "structure_of_one_layer": {"molecules_per_nm²": 5.46, "cell_Å": [[3.026, -3.026, 0.0], [3.026, 3.026, 0.0], [0.0, 0.0, 42.0]], "atoms_Å": ["W 3.03 -0.00 1.00 held", "N 1.51 -1.51 1.14 held", "W 0.00 0.00 1.29 held", "W 1.51 1.51 2.96 held", "N 3.03 0.00 3.10 held", "W 1.51 -1.51 3.25 held", "W 3.04 -3.04 5.15", "N 4.53 -1.50 5.06", "W 3.02 0.00 5.38", "W 1.54 -1.52 7.03", "N 0.01 -0.04 7.33", "W 4.51 -1.51 7.17", "N 4.86 -1.83 9.38", "C 4.59 -0.85 10.46", "C 5.36 -1.16 11.74", "C 5.18 -0.13 12.85", "C 6.02 -0.43 14.09", "C 5.86 0.59 15.21", "C 6.73 0.28 16.44", "C 6.57 1.29 17.57", "C 7.44 0.98 18.79", "C 7.28 1.99 19.93", "C 8.14 1.68 21.15", "C 7.94 2.68 22.30", "C 8.80 2.39 23.53", "H 4.46 -2.76 9.59", "H 5.88 -1.99 9.31", "H 4.86 0.15 10.06", "H 3.50 -0.84 10.63", "H 5.08 -2.16 12.11", "H 6.44 -1.22 11.48", "H 5.44 0.88 12.46", "H 4.11 -0.07 13.13", "H 5.75 -1.44 14.47", "H 7.08 -0.49 13.79", "H 4.80 0.65 15.52", "H 6.12 1.60 14.83", "H 7.79 0.23 16.13", "H 6.47 -0.73 16.81", "H 6.82 2.30 17.19", "H 5.51 1.34 17.88", "H 8.50 0.94 18.49", "H 7.19 -0.03 19.16", "H 7.52 3.00 19.56", "H 6.21 2.03 20.23", "H 9.20 1.67 20.86", "H 7.91 0.66 21.52", "H 8.16 3.70 21.92", "H 6.88 2.69 22.59", "H 9.88 2.40 23.28", "H 8.63 3.14 24.32", "H 8.57 1.40 23.95"]}, "run_times": ["rev-vdW-DF2 relaxation of a molecule in VASP, with the learned potential PET-MAD-S choosing the steps, 2 runs (40 atoms): 335 to 375 s each on 32 vCPUs (AMD EPYC).", "single points of a molecule in VASP, in rev-vdW-DF2, optB88-vdW, BEEF-vdW (40 atoms): 439 s on 32 vCPUs (AMD EPYC).", "single points of a molecule in VASP, in r²SCAN+rVV10 (40 atoms): 391 s on 32 vCPUs (AMD EPYC).", "search over packings with the learned potential PET-MAD-S and D3 (52 atoms): 253 s on 16 vCPUs (Intel Xeon).", "rev-vdW-DF2 relaxation in VASP, with the learned potential PET-MAD-S choosing the steps, 6 runs (52 to 116 atoms): 949 to 12,113 s each on 32 vCPUs (AMD EPYC, Intel Xeon).", "rev-vdW-DF2 relaxation in VASP, with the learned potential PET-MAD-S choosing the steps, 4 runs (12 to 36 atoms): 638 to 3,019 s each on 16 vCPUs (AMD EPYC).", "single points in VASP, in rev-vdW-DF2, optB88-vdW, BEEF-vdW, 2 runs (52 to 116 atoms): 1,535 to 4,197 s each on 32 vCPUs (AMD EPYC, Intel Xeon).", "single points in VASP, in r²SCAN+rVV10, 4 runs (12 to 116 atoms): 1,428 to 5,580 s each on 32 vCPUs (AMD EPYC).", "single points in VASP, in rev-vdW-DF2, with spin, 2 runs (52 to 116 atoms): 441 to 2,158 s each on 32 vCPUs (AMD EPYC).", "single points in VASP, in rev-vdW-DF2, optB88-vdW, BEEF-vdW, 2 runs (12 to 36 atoms): 1,083 to 4,034 s each on 16 vCPUs (AMD EPYC, Intel Xeon).", "search over packings with the learned potential PET-MAD-S and D3 (116 atoms): 530 s on 32 vCPUs (Intel Xeon)."]}